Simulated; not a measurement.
{"material": "Fm-3m TiN(100) on I-42d CuBSe₂(110)", "family": "metals on semiconductors and insulators", "design": {"substrate": "CuBSe2", "film": "TiN", "fit": 1}, "method": "One abrupt interface between two stoichiometric slabs in vacuum, at 0 K, with the film strained to the substrate. Indices are on the axes of each space group's standard setting. Each crystal was relaxed beforehand in r²SCAN+rVV10 in VASP. The learned potential PET-MAD ranked its faces and endings, and with D3 chose the arrangement, and but for magnetic metals and some other magnets set the film's thinning and inner displacements and each slab's far face, which DFT holds as they are. r²SCAN+rVV10 in our DFT code (PAW, 480 eV, dipole correction) relaxed up to 6 Å on each side of the interface, and the same atoms of each slab alone, for up to three pairs of endings. The values are those of the pair with the highest work of separation less the cost of its two cuts, which is the potential's less what the bare slabs gain in DFT. Band edges are those of the unstrained bulk crystals in HSE06, plus any spin–orbit shift from r²SCAN in VASP, lined up by the atoms' potentials in each slab's middle, and followed to the interface along any field there.", "check_against_measurements": {"summary": "The barriers were compared with published measurements on 249 pairs, whatever face was measured and with a pair's two barriers related by its measured gap, and were 0.45 eV off for electrons and 0.53 for holes (root mean square), with the largest misses on wide gaps. Their differences between two substrates under one metal beat predicting none, though for electrons only narrowly without the gaps of over 5 eV, but those between two metals on one substrate didn't: they were 0.44 eV off against 0.38, though 70% of those measured at 0.2 eV or more had the right sign. The works were compared with those of 62 pairs, mostly from liquid drops on ceramics or glass and then raised by 28% (the median by which the solid metals' calculated surface energies exceed their liquids' measured surface tensions), and were 0.76 J/m² too high on average, most of all on nitrides, SiC and diamond, and their differences were worse than predicting none (1.04 against 0.54 J/m²). The dipole is unchecked. Where two metals' barriers were calculated to differ by 0.65 eV or more, the measured difference was typically a third of that, so a ranking of metals is the calculation's, and may not hold in real contacts. The 25 electron barriers that were calculated at 0.6 eV or less, with 1.5 eV or more for holes, were 0.5 eV too low on average. About a fifth of the library was added after this comparison: most of its magnets, ordered alloys and semimetals, every crystal of over 24 atoms, and those with Pr, Nd or a noble gas. Eleven electron barriers with those metals, seven of them Cr's, were then 0.77 eV off, or 0.43 without Cr on BN, which was 2.2 eV too low. Three more were stopped unfinished.", "properties": {"electron barrier": {"bar": "missed, with an error in a change of substrate of 0.63 eV, against a bar of 0.40 and 1.31 for predicting no change", "least_change_taken_as_resolved": "0.65 eV"}, "hole barrier": {"bar": "missed, with an error in a change of substrate of 0.80 eV, against a bar of 0.40 and 1.71 for predicting no change", "least_change_taken_as_resolved": "0.8 eV"}}, "failed": {"a barrier's change between two metals on one substrate": "an error of 0.44 eV, against a bar of 0.40 and 0.38 for predicting no change", "work of separation": "an error in a change of 1.04 J/m², against a bar of 0.45 and 0.54 for predicting no change"}}, "known_limit": "Against measurements of liquid metals on crystals with a gap, this method's works of separation did worse than predicting no change. They are those of ideal, clean faces, and can be many times the measured ones, above all on diamond, SiC and nitrides. Our DFT code often warns that a k-mesh, which is shifted off Γ, lacks the crystal's symmetry. For 107 bulk crystals with that warning, the HSE06 gaps were within 0.1 eV of VASP's. Its effect on the slabs is untested.", "warnings": ["Nothing tests how far the two crystals would react in time, or whether this interface could be grown. Other faces, endings or oxygen contents can give very different values."], "substrate": {"formula": "CuBSe2", "space_group": "I-42d", "lattice_lengths_A": [5.273, 5.273, 9.643], "face": "(110)", "cells_in_the_ending": 1, "outer_planes_before_relaxing": "CuBSe, Se at 0.3 Å, CuBSe at 2.0 Å, Se at 2.2 Å", "on_the_relaxed_bare_face": "each element's outermost atom lies at a depth of 0.0 Å for Se, 0.9 Å for Cu and 1.1 Å for B", "hse06_gap_eV": 2.34, "r2scan_rvv10_gap_without_spin_orbit_coupling_eV": 1.66, "spin_orbit_coupling_included": true, "bare_ionisation_energy_eV": 5.45, "bare_electron_affinity_eV": 3.1}, "film": {"formula": "TiN", "space_group": "Fm-3m", "lattice_lengths_A": [4.233, 4.233, 4.233], "face": "(100)", "cells_in_the_ending": 1, "outer_planes_before_relaxing": "TiN, TiN at 2.1 Å", "on_the_relaxed_bare_face": "each element's outermost atom lies at a depth of 0.0 Å for N and 0.2 Å for Ti", "note": "The lattice lengths are the unstrained crystal's, and the bare levels the strained film's.", "bare_work_function_eV": 2.85}, "fit": "8 cells of TiN(100) on 2 of CuBSe₂(110), with [01-1] along [1-11], in 71.9 Å² and 176 atoms; the film is strained by +1.8% and −1.5% in the plane and +0.1% along its normal", "values": {"electron_barrier_eV": 0.82, "hole_barrier_eV": 1.53, "work_of_separation_J_per_m2": 0.52, "shortest_distance_across_A": 2.72, "interface_dipole_eV": -1.07}, "standard_errors": {}, "definitions": {"electron_barrier_eV": "The substrate's conduction edge less the Fermi level.", "hole_barrier_eV": "The Fermi level less the substrate's valence edge.", "work_of_separation_J_per_m2": "The energy to part the interface into two relaxed slabs, with the film still strained.", "shortest_distance_across_A": "The shortest distance between an atom of the substrate and one of the film.", "interface_dipole_eV": "How far joining raises the film's levels against the substrate's, from where a common vacuum level puts them."}, "search": ["the learned potential PET-MAD, with D3's dispersion, relaxed 32 placings, and has a work of separation of 0.71 J/m² for this one", "CuBSe₂ ends, before relaxing and in one cell of its face, in CuBSe, Se at 0.3 Å, CuBSe at 2.0 Å, Se at 2.2 Å", "TiN ends, before relaxing and in one cell of its face, in TiN, TiN at 2.1 Å"], "other_endings": [], "bonding": "shortest distance across 2.72 Å (Ti–Se, the film's atom first); contacts within 1.17 times their covalent radii and 0.7 Å of both atoms' shortest: Ti–Se 4.2 per nm² at 2.72–3.20 Å", "structure": {"cell_A": [[6.095, 0.0, 0.0], [3.029, 11.799, 0.0], [0.0, 0.0, 44.8]], "symbols": "Se Cu B Se Se Cu B Se Se Cu B Se Se Cu B Se Se Cu B Se Se Cu B Se Se Cu B Se Se Cu B Se Se Cu B Se Se Cu B Se Se Cu B Se Se Cu B Se Se Cu B Se Se Cu B Se Se Cu B Se Se Cu B Se Se Cu B Se Se Cu B Se Se Cu B Se Se Cu B Se Ti N Ti N Ti N Ti N Ti N Ti N Ti N Ti N Ti N Ti N Ti N Ti N Ti N Ti N Ti N Ti N Ti N Ti N Ti N Ti N Ti N Ti N Ti N Ti N Ti N Ti N Ti N Ti N Ti N Ti N Ti N Ti N Ti N Ti N Ti N Ti N Ti N Ti N Ti N Ti N Ti N Ti N Ti N Ti N Ti N Ti N Ti N Ti N", "substrate_atoms": 80, "positions_from_the_learned_potential_A": [[5.23, 0.95, 6.97], [6.46, 11.61, 7.9], [5.56, 2.56, 7.97], [1.32, 3.39, 7.63], [4.34, 3.62, 9.17], [5.97, 0.22, 9.14], [2.36, 2.94, 9.35], [2.18, 0.87, 9.56], [1.47, 3.82, 11.05], [5.36, 2.96, 11.23], [6.07, 11.79, 11.23], [5.03, 0.61, 11.36], [1.99, 0.6, 12.91], [2.28, 2.95, 13.08], [6.1, 0.0, 13.08], [4.48, 3.82, 13.25], [5.25, 0.87, 14.77], [3.05, 0.0, 14.94], [5.33, 2.95, 14.94], [1.22, 3.55, 15.11], [4.27, 3.55, 16.64], [6.1, 0.0, 16.81], [2.28, 2.95, 16.81], [2.2, 0.87, 16.98], [1.43, 3.82, 18.5], [5.33, 2.95, 18.67], [3.05, 0.0, 18.67], [5.04, 0.6, 18.84], [1.96, 0.62, 20.37], [2.26, 2.97, 20.56], [6.08, 0.0, 20.52], [4.47, 3.8, 20.72], [5.24, 0.87, 22.23], [2.98, 0.16, 22.47], [5.36, 2.95, 22.41], [1.2, 3.68, 22.61], [4.22, 3.39, 24.17], [3.21, 11.53, 23.99], [2.38, 2.6, 23.76], [2.13, 0.86, 24.58], [3.7, 6.85, 6.97], [1.89, 5.71, 7.9], [4.03, 8.46, 7.97], [5.88, 9.29, 7.63], [2.8, 9.52, 9.17], [4.43, 6.12, 9.14], [6.92, 8.84, 9.35], [6.74, 6.77, 9.56], [6.03, 9.72, 11.05], [3.83, 8.86, 11.23], [7.6, 5.89, 11.23], [3.5, 6.51, 11.36], [6.55, 6.5, 12.91], [6.84, 8.85, 13.08], [4.56, 5.9, 13.08], [2.95, 9.72, 13.25], [3.71, 6.77, 14.77], [7.61, 5.9, 14.94], [3.8, 8.85, 14.94], [5.78, 9.45, 15.11], [2.74, 9.45, 16.64], [4.56, 5.9, 16.81], [6.84, 8.85, 16.81], [6.76, 6.77, 16.98], [6.0, 9.72, 18.5], [3.8, 8.85, 18.67], [7.61, 5.9, 18.67], [3.5, 6.5, 18.84], [6.53, 6.49, 20.37], [6.88, 8.84, 20.51], [4.56, 5.88, 20.51], [2.98, 9.72, 20.7], [3.74, 6.77, 22.18], [7.54, 6.27, 22.54], [3.9, 8.84, 22.35], [5.86, 9.51, 22.57], [2.84, 9.2, 24.1], [4.62, 5.72, 24.07], [7.09, 8.37, 23.66], [6.64, 6.75, 24.66], [5.84, 5.16, 37.65], [4.32, 3.69, 37.83], [4.32, 3.68, 35.65], [5.84, 5.16, 35.67], [5.84, 5.16, 33.57], [4.32, 3.69, 33.54], [4.32, 3.69, 31.42], [5.84, 5.16, 31.46], [5.84, 5.16, 29.34], [4.32, 3.68, 29.31], [4.33, 3.68, 27.29], [5.84, 5.15, 27.21], [2.79, 5.16, 37.65], [1.27, 3.69, 37.83], [1.27, 3.68, 35.65], [2.79, 5.16, 35.67], [2.79, 5.16, 33.57], [1.27, 3.69, 33.54], [1.27, 3.69, 31.42], [2.79, 5.16, 31.46], [2.79, 5.17, 29.33], [1.27, 3.68, 29.32], [1.27, 3.68, 27.35], [2.79, 5.16, 27.18], [2.79, 8.11, 37.65], [7.36, 6.64, 37.83], [7.36, 6.63, 35.65], [2.79, 8.11, 35.67], [2.78, 8.11, 33.57], [7.36, 6.63, 33.54], [7.36, 6.63, 31.42], [2.78, 8.11, 31.47], [2.77, 8.09, 29.35], [7.36, 6.63, 29.33], [7.37, 6.63, 27.28], [2.78, 8.11, 27.22], [5.83, 8.11, 37.65], [4.31, 6.64, 37.83], [4.31, 6.63, 35.65], [5.83, 8.11, 35.67], [5.83, 8.11, 33.57], [4.31, 6.63, 33.54], [4.31, 6.63, 31.42], [5.83, 8.11, 31.47], [5.83, 8.1, 29.35], [4.31, 6.63, 29.32], [4.31, 6.64, 27.32], [5.81, 8.13, 27.24], [8.88, 11.06, 37.65], [7.36, 9.59, 37.83], [7.35, 9.58, 35.65], [8.88, 11.06, 35.67], [8.87, 11.06, 33.57], [7.36, 9.58, 33.54], [7.35, 9.58, 31.42], [8.88, 11.06, 31.46], [8.88, 11.07, 29.34], [7.35, 9.59, 29.33], [7.35, 9.59, 27.34], [8.87, 11.06, 27.18], [5.83, 11.06, 37.65], [4.31, 9.59, 37.83], [4.31, 9.58, 35.65], [5.83, 11.06, 35.67], [5.83, 11.06, 33.57], [4.31, 9.58, 33.54], [4.3, 9.59, 31.42], [5.83, 11.06, 31.46], [5.81, 11.07, 29.34], [4.3, 9.58, 29.33], [4.29, 9.58, 27.34], [5.83, 11.04, 27.22], [5.84, 2.21, 37.65], [4.32, 0.74, 37.83], [4.32, 0.73, 35.65], [5.84, 2.21, 35.67], [5.84, 2.21, 33.57], [4.32, 0.74, 33.54], [4.32, 0.74, 31.42], [5.84, 2.21, 31.46], [5.84, 2.2, 29.34], [4.32, 0.73, 29.32], [4.32, 0.73, 27.32], [5.85, 2.21, 27.19], [2.8, 2.21, 37.65], [1.28, 0.74, 37.83], [1.27, 0.73, 35.65], [2.8, 2.21, 35.67], [2.79, 2.21, 33.57], [1.27, 0.74, 33.54], [1.27, 0.74, 31.42], [2.8, 2.21, 31.47], [2.8, 2.21, 29.35], [1.28, 0.74, 29.32], [1.27, 0.74, 27.28], [2.81, 2.23, 27.25]], "relaxed_positions_A": [[5.23, 0.95, 6.97], [6.46, 11.61, 7.9], [5.56, 2.56, 7.97], [1.32, 3.39, 7.63], [4.34, 3.62, 9.17], [5.97, 0.22, 9.14], [2.36, 2.94, 9.35], [2.18, 0.87, 9.56], [1.47, 3.82, 11.05], [5.36, 2.96, 11.23], [6.07, 11.79, 11.23], [5.03, 0.61, 11.36], [1.99, 0.6, 12.91], [2.28, 2.95, 13.08], [6.1, 0.0, 13.08], [4.48, 3.82, 13.25], [5.25, 0.87, 14.77], [3.05, 0.0, 14.94], [5.33, 2.95, 14.94], [1.22, 3.55, 15.11], [4.27, 3.55, 16.64], [6.1, 0.0, 16.81], [2.28, 2.95, 16.81], [2.2, 0.87, 16.98], [1.43, 3.82, 18.5], [5.33, 2.95, 18.67], [3.05, 0.0, 18.67], [5.04, 0.6, 18.84], [1.98, 0.61, 20.38], [2.27, 2.97, 20.55], [6.09, -0.01, 20.53], [4.48, 3.8, 20.72], [5.24, 0.87, 22.22], [2.96, 0.13, 22.51], [5.39, 2.96, 22.41], [1.23, 3.68, 22.59], [4.26, 3.39, 24.15], [3.34, 11.53, 23.91], [2.43, 2.61, 23.76], [2.2, 0.88, 24.62], [3.7, 6.85, 6.97], [1.89, 5.71, 7.9], [4.03, 8.46, 7.97], [5.88, 9.29, 7.63], [2.8, 9.52, 9.17], [4.43, 6.12, 9.14], [6.92, 8.84, 9.35], [6.74, 6.77, 9.56], [6.03, 9.72, 11.05], [3.83, 8.86, 11.23], [7.6, 5.89, 11.23], [3.5, 6.51, 11.36], [6.55, 6.5, 12.91], [6.84, 8.85, 13.08], [4.56, 5.9, 13.08], [2.95, 9.72, 13.25], [3.71, 6.77, 14.77], [7.61, 5.9, 14.94], [3.8, 8.85, 14.94], [5.78, 9.45, 15.11], [2.74, 9.45, 16.64], [4.56, 5.9, 16.81], [6.84, 8.85, 16.81], [6.76, 6.77, 16.98], [6.0, 9.72, 18.5], [3.8, 8.85, 18.67], [7.61, 5.9, 18.67], [3.5, 6.5, 18.84], [6.55, 6.49, 20.37], [6.88, 8.85, 20.5], [4.56, 5.87, 20.51], [2.98, 9.72, 20.7], [3.72, 6.77, 22.16], [7.51, 6.29, 22.61], [3.91, 8.84, 22.36], [5.86, 9.49, 22.55], [2.84, 9.2, 24.09], [4.73, 5.68, 23.95], [7.13, 8.33, 23.62], [6.6, 6.79, 24.72], [5.84, 5.16, 37.68], [4.32, 3.68, 37.86], [4.32, 3.68, 35.68], [5.84, 5.16, 35.7], [5.84, 5.16, 33.6], [4.32, 3.68, 33.57], [4.32, 3.68, 31.45], [5.84, 5.16, 31.5], [5.85, 5.16, 29.38], [4.32, 3.69, 29.34], [4.33, 3.67, 27.34], [5.84, 5.15, 27.26], [2.79, 5.16, 37.68], [1.27, 3.68, 37.86], [1.27, 3.68, 35.68], [2.79, 5.16, 35.7], [2.79, 5.16, 33.6], [1.27, 3.68, 33.57], [1.27, 3.68, 31.45], [2.79, 5.16, 31.49], [2.79, 5.16, 29.38], [1.27, 3.68, 29.35], [1.28, 3.69, 27.37], [2.8, 5.16, 27.22], [2.79, 8.11, 37.68], [7.36, 6.63, 37.86], [7.36, 6.63, 35.68], [2.79, 8.11, 35.7], [2.79, 8.11, 33.6], [7.36, 6.63, 33.57], [7.36, 6.63, 31.45], [2.79, 8.11, 31.5], [2.78, 8.1, 29.38], [7.36, 6.63, 29.36], [7.38, 6.64, 27.33], [2.79, 8.11, 27.26], [5.84, 8.11, 37.68], [4.32, 6.63, 37.86], [4.31, 6.63, 35.68], [5.84, 8.11, 35.7], [5.83, 8.11, 33.6], [4.31, 6.63, 33.57], [4.31, 6.63, 31.45], [5.83, 8.11, 31.5], [5.84, 8.1, 29.38], [4.31, 6.63, 29.35], [4.32, 6.63, 27.36], [5.82, 8.13, 27.28], [8.88, 11.06, 37.68], [7.36, 9.58, 37.86], [7.36, 9.58, 35.68], [8.88, 11.06, 35.7], [8.88, 11.06, 33.6], [7.36, 9.58, 33.57], [7.36, 9.58, 31.45], [8.88, 11.06, 31.5], [8.88, 11.07, 29.38], [7.35, 9.59, 29.36], [7.35, 9.59, 27.38], [8.86, 11.06, 27.22], [5.83, 11.06, 37.68], [4.31, 9.58, 37.86], [4.31, 9.58, 35.68], [5.83, 11.06, 35.7], [5.83, 11.06, 33.6], [4.31, 9.58, 33.57], [4.3, 9.58, 31.45], [5.83, 11.06, 31.5], [5.82, 11.06, 29.38], [4.3, 9.58, 29.35], [4.29, 9.58, 27.37], [5.83, 11.04, 27.27], [5.85, 2.21, 37.68], [4.33, 0.73, 37.86], [4.32, 0.73, 35.68], [5.85, 2.21, 35.7], [5.84, 2.21, 33.6], [4.32, 0.73, 33.57], [4.32, 0.73, 31.45], [5.84, 2.21, 31.5], [5.84, 2.2, 29.38], [4.32, 0.73, 29.35], [4.31, 0.73, 27.36], [5.85, 2.21, 27.24], [2.8, 2.21, 37.68], [1.28, 0.73, 37.86], [1.27, 0.73, 35.68], [2.8, 2.21, 35.7], [2.79, 2.21, 33.6], [1.28, 0.73, 33.57], [1.27, 0.73, 31.45], [2.8, 2.21, 31.5], [2.79, 2.21, 29.38], [1.27, 0.74, 29.35], [1.27, 0.73, 27.33], [2.8, 2.22, 27.29]], "largest_force_eV_per_A": 0.063}, "run_times": ["structure search with the learned potential PET-MAD and D3 (176 atoms): 157 s on 16 vCPUs (Intel Xeon).", "r²SCAN+rVV10 potentials and edges of a bulk crystal in our DFT code (8 atoms): 9 s on 16 vCPUs (AMD EPYC).", "HSE06 band edges of a bulk crystal in our DFT code (8 atoms): 15 s on 16 vCPUs (AMD EPYC).", "r²SCAN+rVV10 relaxation of a slab in our DFT code, 3 runs (80 to 176 atoms): 112 to 783 s each on 16 vCPUs (AMD EPYC, Intel Xeon).", "r²SCAN+rVV10 single point of a slab in our DFT code (176 atoms): 344 s on 60 vCPUs (AMD EPYC).", "r²SCAN+rVV10 single point of a slab in our DFT code, 2 runs (80 to 96 atoms): 134 to 185 s each on 16 vCPUs (AMD EPYC, Intel Xeon)."]}